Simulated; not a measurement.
{"formula": "Ba2Pd2Cu15", "space_group": "R-3m", "property": "plasma frequency and Fermi velocity", "method": {"name": "r²SCAN", "program": "The DFT code and BoltzTraP2 26.3.1", "known_error": "In our tests on 28 metals, its plasma frequencies missed the measured ones by 13% in the median and were mostly too high, most of all in the magnets Fe and FeSn, at 1.7 and 2.6 times the measured."}, "notes": ["BoltzTraP2 interpolated the bands from 4879 irreducible k-points. The sums over the Fermi surface are at 300 K, without spin–orbit coupling. The plasma frequency is Drude's, unscreened. All electrons are taken to have one mean free path λ, which isn't calculated. Correlations that make electrons heavier are left out."], "structure": {"cell": {"a": 8.847, "c": 12.594}, "sites": [["Ba", "6c", 0, 0, 0.3437], ["Pd", "6c", 0, 0, 0.1034], ["Cu", "9d", 0.5, 0, 0.5], ["Cu", "18f", 0.2822, 0, 0], ["Cu", "18h", 0.1709, 0.8291, 0.4916]], "relaxed_in": "r²SCAN", "starting_structure": "a guess, made by putting other elements into a known structure and scaling its cell"}, "values": {"plasma_frequency_eV": 3.82, "rms_fermi_velocity_1e5_m_per_s": 5.17, "resistivity_times_mean_free_path_1e-16_ohm_m2": 18.8, "lowest_plasma_frequency_eV": 3.56, "highest_plasma_frequency_eV": 4.29, "resistivity_times_mean_free_path_along_best_axis_1e-16_ohm_m2": 15.4, "resistivity_times_mean_free_path_along_worst_axis_1e-16_ohm_m2": 21.1}, "ground_state": {"method": "r²SCAN", "program": "dft", "energy_above_hull_meV_per_atom": 100, "magnetic_order": "none"}, "notes_on_the_results": {"notes": ["The plasma frequency is 3.56 eV in the ab plane and 4.29 along c, with a root mean square of 3.82. On their own k-mesh, these sums have 0.31 states per eV and atom at the Fermi level.", "The resistivity times λ is 21.1 × 10⁻¹⁶ Ω m² in the ab plane and 15.4 along c, with a harmonic mean of 18.8."]}, "run_times": {"this_property": ["r²SCAN single point with band energies, 25 runs (19 atoms, 175 k-points): from 27 s (bands at 44 k-points) to 3.2 min (bands at 444 k-points) on 16 vCPUs (Intel Xeon), summing to 48 min.", "BoltzTraP2, band interpolation and Boltzmann transport, 5 runs (19 atoms, 5 bands): from 3 s (98 irreducible k-points) to 28 s (1,794 irreducible k-points) on 4 vCPUs (AMD EPYC), summing to 49 s.", "BoltzTraP2, band interpolation and Boltzmann transport (19 atoms, 5 bands, 4,879 irreducible k-points): 76 s on 32 vCPUs (AMD EPYC).", "Together these used 14 vCPU-hours."]}}